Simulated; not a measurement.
{"material": "amorphous Ge₂₅Te₅₂.₅S₂₂.₅", "family": "chalcogenide glasses", "design": {"Ge": 25, "As": 0, "Sb": 0, "Si": 0, "Ga": 0, "chalcogens": {"Te": 70, "S": 30}}, "nominal_atomic_percent": {"Ge": 25, "Te": 52.5, "S": 22.5}, "method": "One small cell of this glass, which a learned potential quenched from the melt. r²SCAN-D3 in the DFT code relaxed the atoms without spin, in a cell whose volume the potential had set, and HSE06 was run on the result. A gap lies between a cell's highest filled and lowest empty levels at Γ. The gap without tail states leaves about four orbitals per hundred atoms out of each band. The formation energy is from the elements' crystals, with no correction. The quench is many orders of magnitude faster than any real melt's, and the glass has no hydrogen or pores, so a deposited film may be denser or lighter. This composition may crystallise or unmix when it is really melted. In tests r²SCAN-D3 lowered the potential's resting cells by 20 to 75 meV/atom, so the potential's structures are approximate.", "check_against_measurements": "None of these values has been checked against measurements.", "atoms_in_the_cell": {"Ge": 20, "S": 18, "Te": 42}, "shows_crystalline_order": false, "formation_energy_ev_per_atom": -0.042, "r2scan_gap_ev": 0.642, "r2scan_gap_without_tail_states_ev": 1.034, "hse06_gap_ev": 0.992, "hse06_gap_without_tail_states_ev": 1.43, "relaxation": {"converged": true, "steps": 10, "energy_change_ev": -1.984, "largest_force_left_ev_per_angstrom": 0.059}, "structure_from_the_learned_potential": {"cubic_cell_side_angstrom": 13.842, "positions_angstrom": {"Ge": [[13.368, 12.743, 6.283], [5.62, 7.433, 9.79], [11.205, 11.042, 0.805], [3.962, 1.725, 12.36], [0.141, 9.441, 13.594], [12.37, 5.164, 4.875], [8.368, 11.157, 12.415], [7.84, 9.993, 9.25], [1.178, 0.425, 9.545], [9.555, 5.283, 6.66], [2.372, 3.639, 9.575], [4.073, 1.985, 8.677], [7.22, 6.241, 1.73], [0.564, 2.394, 4.776], [5.143, 4.694, 7.053], [10.952, 9.531, 10.784], [0.431, 7.996, 5.414], [2.705, 5.226, 6.73], [4.604, 6.099, 12.847], [11.892, 7.375, 7.916]], "S": [[7.826, 7.825, 9.791], [12.55, 9.239, 1.451], [2.036, 5.772, 8.804], [10.071, 7.645, 6.696], [5.26, 2.471, 6.782], [0.382, 2.518, 9.635], [6.769, 11.149, 10.844], [10.264, 4.572, 4.518], [9.508, 9.204, 12.487], [11.55, 7.458, 10.15], [12.561, 7.287, 4.178], [13.736, 8.616, 7.495], [13.691, 4.032, 3.438], [2.899, 0.105, 8.152], [10.007, 10.622, 9.051], [2.158, 6.621, 5.043], [4.494, 8.028, 11.643], [1.732, 3.186, 6.484]], "Te": [[9.893, 13.277, 12.087], [8.723, 13.706, 4.049], [5.985, 0.017, 4.517], [1.847, 13.819, 12.183], [12.517, 4.839, 7.496], [6.45, 10.306, 7.07], [5.058, 1.773, 0.88], [0.658, 7.235, 12.324], [9.594, 2.281, 1.557], [4.99, 11.701, 3.245], [7.109, 5.35, 13.112], [6.741, 4.214, 3.336], [2.022, 11.876, 5.793], [2.332, 10.572, 0.64], [7.04, 11.314, 0.868], [5.432, 8.103, 2.187], [12.834, 11.09, 11.873], [4.428, 8.515, 7.736], [8.044, 1.07, 13.433], [5.77, 1.225, 10.549], [11.64, 3.616, 11.636], [12.182, 12.961, 2.503], [5.865, 4.856, 9.58], [7.891, 0.029, 8.275], [9.136, 3.613, 10.484], [13.02, 12.702, 8.866], [8.993, 10.124, 2.53], [10.964, 5.403, 13.672], [2.071, 0.702, 3.525], [13.64, 5.708, 0.599], [3.197, 11.372, 11.983], [2.784, 4.122, 12.167], [12.122, 1.328, 0.834], [3.422, 6.471, 1.338], [9.728, 2.058, 8.249], [11.851, 10.927, 5.106], [9.549, 7.355, 2.155], [12.298, 1.242, 5.714], [1.09, 10.084, 3.918], [6.85, 5.973, 5.491], [9.436, 12.205, 6.277], [2.683, 2.855, 1.871]]}}, "structure_relaxed_by_dft": {"cubic_cell_side_angstrom": 13.842, "positions_angstrom": {"Ge": [[13.471, 12.682, 6.297], [5.621, 7.5, 9.688], [11.176, 11.122, 0.7], [4.098, 1.811, 12.187], [0.055, 9.346, 13.764], [12.334, 5.15, 4.944], [8.477, 11.194, 12.368], [7.969, 9.921, 9.24], [1.204, 0.365, 9.565], [9.531, 5.358, 6.661], [2.482, 3.631, 9.662], [4.156, 1.954, 8.619], [7.058, 6.341, 1.82], [0.676, 2.307, 4.726], [5.093, 4.702, 7.001], [11.039, 9.407, 10.85], [0.551, 7.976, 5.541], [2.657, 5.151, 6.732], [4.398, 6.144, 12.875], [11.895, 7.325, 7.937]], "S": [[7.831, 7.757, 9.785], [12.4, 9.261, 1.54], [2.04, 5.675, 8.835], [10.114, 7.753, 6.758], [5.274, 2.497, 6.716], [0.512, 2.469, 9.795], [6.841, 11.039, 10.808], [10.266, 4.721, 4.41], [9.542, 9.184, 12.481], [11.631, 7.349, 10.184], [12.7, 7.269, 4.316], [0.024, 8.433, 7.656], [13.838, 4.111, 3.612], [2.906, 0.109, 8.158], [10.133, 10.604, 9.185], [2.432, 6.783, 5.265], [4.249, 7.893, 11.473], [1.742, 3.127, 6.558]], "Te": [[9.907, 13.383, 11.883], [8.908, 13.464, 3.856], [6.214, 0.029, 4.297], [1.86, 0.049, 12.162], [12.443, 4.781, 7.544], [6.939, 10.256, 6.889], [4.998, 1.605, 0.815], [0.48, 6.983, 12.695], [9.301, 1.949, 1.605], [4.844, 11.629, 3.485], [6.856, 5.324, 13.216], [6.725, 4.272, 3.413], [2.119, 12.006, 5.56], [2.238, 10.654, 0.771], [6.997, 11.313, 0.667], [5.306, 8.192, 2.296], [12.988, 10.901, 11.87], [4.56, 9.027, 7.931], [8.095, 1.21, 12.956], [5.999, 1.048, 10.25], [11.477, 3.568, 11.603], [12.252, 12.903, 2.452], [5.847, 4.914, 9.488], [7.755, 0.038, 8.341], [9.232, 3.878, 9.983], [13.15, 12.623, 8.894], [8.785, 10.219, 2.467], [10.441, 5.549, 13.321], [2.202, 0.785, 3.321], [12.923, 5.522, 0.664], [3.313, 11.531, 12.271], [2.626, 4.108, 12.289], [11.885, 1.358, 1.004], [3.257, 6.678, 1.334], [9.637, 2.06, 8.024], [11.85, 10.823, 5.413], [9.395, 7.464, 2.058], [12.443, 1.19, 5.711], [1.021, 10.048, 3.998], [6.762, 6.063, 5.5], [9.563, 12.12, 6.341], [3.083, 3.145, 2.078]]}}, "run_times": ["a learned potential's quench at 0.5 K/ps in LAMMPS, 4 melts to a run, 4 runs (400 atoms): 4,042 to 4,104 s each on 4 vCPUs (Intel Xeon).", "a learned potential's quench of 6 small cells in LAMMPS (80 atoms): 287 s on 4 vCPUs (AMD EPYC).", "r²SCAN-D3 relaxation, 6 runs (80 atoms): 80 to 617 s each on 16 vCPUs (AMD EPYC).", "r²SCAN-D3 single point, 6 runs (80 atoms): 7 to 17 s each on 16 vCPUs (AMD EPYC, Intel Xeon).", "HSE06 single point, 6 runs (80 atoms): 27 to 40 s each on 16 vCPUs (AMD EPYC)."]}